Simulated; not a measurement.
{"formula": "Ca2Pd9Ga3", "space_group": "C2/c", "property": "plasma frequency and Fermi velocity", "method": {"name": "r²SCAN", "program": "The DFT code and BoltzTraP2 26.3.1", "known_error": "In our tests on 28 metals, its plasma frequencies missed the measured ones by 13% in the median and were mostly too high, most of all in the magnets Fe and FeSn, at 1.7 and 2.6 times the measured."}, "notes": ["BoltzTraP2 interpolated the bands from 7246 irreducible k-points. The sums over the Fermi surface are at 300 K, without spin–orbit coupling. The plasma frequency is Drude's, unscreened. All electrons are taken to have one mean free path λ, which isn't calculated. Correlations that make electrons heavier are left out."], "values": {"plasma_frequency_eV": 3.6, "rms_fermi_velocity_1e5_m_per_s": 4.63, "resistivity_times_mean_free_path_1e-16_ohm_m2": 19.0, "lowest_plasma_frequency_eV": 3.18, "highest_plasma_frequency_eV": 4.01, "resistivity_times_mean_free_path_along_best_axis_1e-16_ohm_m2": 16.2, "resistivity_times_mean_free_path_along_worst_axis_1e-16_ohm_m2": 23.6}, "structure": {"cell": {"a": 13.306, "b": 7.673, "c": 10.093, "beta": 115.65}, "sites": [["Ca", "8f", 0.1698, 0.0865, 0.2486], ["Pd", "4e", 0, 0.3727, 0.25], ["Pd", "8f", 0.0575, 0.0798, 0.9207], ["Pd", "8f", 0.0984, 0.4142, 0.0433], ["Pd", "8f", 0.1047, 0.317, 0.7466], ["Pd", "8f", 0.2267, 0.4147, 0.4261], ["Ga", "4c", 0.25, 0.25, 0], ["Ga", "8f", 0.0859, 0.238, 0.4982]], "relaxed_in": "r²SCAN", "starting_structure": "a guess, made by putting other elements into another crystal's structure, and relaxing or resizing it with learned potentials"}, "ground_state": {"method": "r²SCAN", "program": "dft", "energy_above_hull_meV_per_atom": 0, "magnetic_order": "none"}, "notes_on_the_results": {"notes": ["The plasma frequency is 4.01 eV along a, 3.57 along b and 3.18 normal to the ab plane, with a root mean square of 3.60. On their own k-mesh, these sums have 0.38 states per eV and atom at the Fermi level.", "The resistivity times λ is 16.2 × 10⁻¹⁶ Ω m² along a, 18.6 along b and 23.6 normal to the ab plane, with a harmonic mean of 19.0."]}, "run_times": {"this_property": ["r²SCAN single point with band energies, 34 runs (28 atoms, 100 k-points): from 62 s (bands at 55 k-points) to 4.9 min (bands at 320 k-points) on 16 vCPUs, summing to 88 min.", "BoltzTraP2, band interpolation and Boltzmann transport, 5 runs (28 atoms): from 2 s (8 bands, 55 irreducible k-points) to 37 s (9 bands, 2,557 irreducible k-points) on 4 vCPUs (AMD EPYC), summing to 54 s.", "BoltzTraP2, band interpolation and Boltzmann transport (28 atoms, 9 bands, 7,246 irreducible k-points): 2.3 min on 32 vCPUs (Intel Xeon).", "Together these used 25 vCPU-hours."]}}